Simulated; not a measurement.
{"title": "Diffusion of Ru through Ti₂AlC, as an interstitial", "series": ["Guests in Ti₂AlC, between the sites", "Ru in conducting carbides, between the sites"], "method": "Plane-wave PAW DFT in our DFT code, in a neutral periodic cell of the ideal crystal, of fixed size, at 0 K, with no zero-point energy or spin–orbit coupling. The learned potential PET-OMat-S 1.0 proposed starting structures, and gives none of the values. r²SCAN relaxed them with quicker settings: a 2×2×2 k-mesh, a smearing of 0.2 eV, coarser grids, larger cores for a host's late metals, and plane waves that fade out around 390 eV. r²SCAN's energies are single points at those structures, on a 6×6×5 mesh (interpolated from a coarser one) with that cutoff at 450 eV and a search for lower electronic and magnetic states, and are extrapolated from a smearing of 0.1 eV to none. PBEsol, RPBE and optB86b-vdW gave single points on the coarse mesh, with spin only where r²SCAN has moments and with those structures stretched to each one's own lattice, and take r²SCAN's correction for the mesh. ", "search": "The potential found 18 forms and tried 62 paths between them. r²SCAN then made 11 relaxations, screened the saddles that could matter by single points, and made 5 climbing-image elastic bands, from bent starts. No saddle's vibrations were calculated. The search lets the guest push out a host atom that stays near, but adds no other defect to the ideal crystal. This is diffusion through the perfect lattice, while in a real film grain boundaries are often much faster.", "definitions": "The migration barrier is the highest saddle of the lowest path found on which the guest can travel without end, over the defect's lowest form. The highest saddle over the guest's own element is the solution energy plus the barrier. The guest comes from hexagonal close-packed Ru. The host's formation energy takes its carbon from diamond. A relaxation volume is by how much the defect would swell the crystal at a fixed shape (which the bulk modulus also assumes), and directions are on the conventional cell's three axes.", "known_errors": "Interstitials' barriers in compounds haven't been checked against measurements. In tests, a final mesh 1.6 times as dense moved 9 barriers by 0.01 eV on average (0.4% of their size, and 0.03 eV at most), and 21 vacancies' formation energies by 0.03 eV on average (1.4% of their size, and 0.13 eV at most). Cells of twice the size moved 14 barriers by 0.09 eV on average (3.0% of their size, and 0.39 eV at most), and 12 vacancies' formation energies by 0.07 eV on average (2.3% of their size, and 0.29 eV at most). VASP in our DFT code's place moved 7 barriers by 0.01 eV on average (0.3% of their size, and 0.02 eV at most), and 4 vacancies' formation energies by 0.01 eV on average (0.3% of their size, and 0.02 eV at most). The search can miss a lower path or form. Of 53 routes that a test searched again, twice as hard and with other potentials, 4 ended with a saddle or a resting form over 0.1 eV lower, and 2 with one that much higher, by up to 23% of the barrier. ", "host": {"name": "Ti₂AlC", "structure": "layered MAX phase", "space_group": "P6_3/mmc (194)", "r²SCAN lattice constants, Å": [3.055, 3.055, 13.717], "r²SCAN bulk modulus, GPa": 147, "supercell": "128 sites, at least 12.22 Å from their images", "formation energy, eV per atom": {"r²SCAN": -0.83, "PBEsol": -0.77, "RPBE": -0.74, "optB86b-vdW": -0.77}, "r²SCAN mean Bader charges, e": {"Ti": 1.45, "Al": -0.82, "C": -2.07}}, "values": {"migration barrier, eV": {"r²SCAN": 0.59, "PBEsol": 0.56, "RPBE": 0.55, "optB86b-vdW": 0.55}, "solution energy, eV": {"r²SCAN": 0.51, "PBEsol": 0.72, "RPBE": 0.62, "optB86b-vdW": 0.61}, "highest saddle over the guest's own element, eV": {"r²SCAN": 1.1, "PBEsol": 1.28, "RPBE": 1.16, "optB86b-vdW": 1.16}, "directions": "That barrier is for travel within the (0 0 1) plane or any equivalent.", "migration barrier in all three dimensions (an upper bound), eV": {"r²SCAN": 7.56, "PBEsol": 7.25, "RPBE": 6.96, "optB86b-vdW": 7.19}, "agreement": "r²SCAN, PBEsol, RPBE and optB86b-vdW put the migration barrier from 0.55 to 0.59 eV, a spread of 7% of r²SCAN's value."}, "rates": {"about": "Each is log₁₀ of a rate in s⁻¹, as ν exp(−E/kT) with that functional's energy. ν is 3.3 THz, the frequency in a sine-shaped well of the limiting hop's r²SCAN height, length and mass. That leaves out the entropy and the number of equivalent hops, which can add two or more decades, and an error of 0.1 eV is 0.75 decades at 400 °C.", "one interstitial's passages over the highest saddle": {"100 °C": {"r²SCAN": 4.5, "PBEsol": 4.9, "RPBE": 5.1, "optB86b-vdW": 5.0}, "400 °C": {"r²SCAN": 8.1, "PBEsol": 8.3, "RPBE": 8.4, "optB86b-vdW": 8.4}, "800 °C": {"r²SCAN": 9.7, "PBEsol": 9.9, "RPBE": 10.0, "optB86b-vdW": 9.9}}}, "the lowest form, in r²SCAN": {"form": "The guest lies off the sites, 1.08 Å from the nearest. Empty or shared site: Al (1.1 Å from the guest). An atom of Al lies off the sites, 2.33 Å from the guest.", "guest's nearest atoms' distances, Å": {"Al": [2.33, 2.4, 2.54, 2.83], "Ti": [2.6, 2.6, 2.87, 2.87]}, "guest's moment, μB": 0.0, "relaxation volume, Å³": 8.8, "atoms around the guest (x y z from it, Å)": "Al 1.50 -1.78 0.00; Al -1.46 1.90 0.00; Al 1.86 1.72 0.00; Ti -1.27 -0.15 2.27; Ti -1.27 -0.15 -2.27; Al -2.65 -1.00 0.00; Ti 1.79 -0.14 2.24; Ti 1.79 -0.14 -2.24; Ti 0.25 2.46 2.26; Ti 0.26 2.46 -2.27"}, "the highest saddle, in r²SCAN": {"on a hop in which": "the guest moves 1.56 Å", "guest's nearest atoms' distances, Å": {"Al": [2.33, 2.51, 2.51], "Ti": [2.48, 2.48]}, "guest's moment, μB": 0.11, "relaxation volume, Å³": 9.2, "atoms around the guest (x y z from it, Å)": "Al 2.01 -1.18 0.00; Ti -0.82 0.47 -2.29; Ti -0.82 0.47 2.29; Al -0.90 2.34 0.00; Al -2.48 -0.39 0.00; Al -0.80 -2.96 0.00; Al 2.17 2.17 0.00; Ti 2.26 0.46 -2.27; Ti 2.26 0.46 2.27; Ti 0.73 -2.19 -2.27; Ti 0.73 -2.19 2.28"}, "path": {"about": "Energies here are r²SCAN's with the quicker settings, over form A, which is the lowest with the final ones. These hops can be repeated without end, and each round advances the guest by 3.05 Å along [1 1 0] on average.", "forms": {"A": {"energy, eV": 0.0, "form": "The guest lies off the sites, 1.08 Å from the nearest. Empty or shared site: Al (1.1 Å from the guest). An atom of Al lies off the sites, 2.33 Å from the guest."}, "B": {"energy, eV": 0.48, "form": "The guest lies off the sites, 1.8 Å from the nearest."}}, "hops": [{"from": "A", "to": "B", "in which": "an atom of Al moves 1.3 Å", "top, eV": 0.53}, {"from": "B", "to": "A", "in which": "an atom of Al moves 1.3 Å", "top, eV": 0.53}, {"from": "A", "to": "A", "in which": "the guest moves 1.56 Å", "top, eV": 0.54}]}, "run_times": ["r²SCAN relaxation of the perfect supercell, in our DFT code (128 atoms): 74 s on 16 vCPUs (AMD EPYC).", "r²SCAN single points at the full cutoff, on the fine mesh with a search for lower electronic states, and on the coarse mesh, in our DFT code, 5 runs (128 to 129 atoms): 404 to 998 s each on 32 vCPUs (AMD EPYC, Intel Xeon).", "single points in PBEsol, RPBE, optB86b-vdW, in our DFT code, 2 runs (128 to 129 atoms): 131 to 1,944 s each on 8 vCPUs (AMD EPYC).", "relaxations of a reference crystal or molecule in each functional, in our DFT code, 10 runs (1 to 8 atoms): 5 to 40 s each on 8 vCPUs (AMD EPYC).", "a search for forms and paths with the learned potential PET-OMat-S 1.0, which only proposes structures (129 atoms): 2,029 s on 8 vCPUs (AMD EPYC).", "a stretch of the search for the lowest path, which is many r²SCAN relaxations and elastic bands, in our DFT code, 2 runs (129 atoms): 2,193 to 3,062 s each on 16 vCPUs (AMD EPYC).", "single points in HSE06, in our DFT code (129 atoms): 108 s on one H200."]}